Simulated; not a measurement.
{"reaction": "Co(acac)2 + SiH3N(CH3)2 → Co(N(CH3)2)(acac) + SiH3OC(CH3)(CHC(CH3)(O))", "what": "Exchange of ligands in the gas: acac on Co changes places with N(CH3)2 on the Si of SiH3N(CH3)2.", "abbreviations": {"acac": "acetylacetonate, C5H7O2"}, "about": "One reaction of two uncharged molecules in the gas. The first is a precursor for atomic layer or chemical vapour deposition, a fragment of one or the product of its earlier exchanges, and the other a co-reactant, etchant, by-product or radical that it may meet. Such reactions run where doses overlap, and are only analogues of those on a surface. The reaction was listed by rule, so the same pair may react faster in another way, and its molecules may never have been made. Each is taken as a monomer, though some, such as BH3 and many of Al's, dimerise. Formulas show which atoms are joined, and no multiple bonds.", "method": {"program": "PySCF 2.15.1, in Gaussian basis sets with density fitting. Elements beyond Kr have scalar-relativistic core potentials, and lighter ones no relativity.", "search": "The learned potential OrbMol-v2 searched each molecule's shapes, conformers and spins. It sought the path from random guesses with the bonds half made, and by drawing the free molecules together, and followed each saddle down on both sides. Isomers of one complex are taken to interconvert freely.", "structures": "The lowest few forms of each molecule and the lowest path's saddles were relaxed in ωB97X-D3(BJ), in def2-TZVP with def2-SVP on C and H. So were that path's intermediates, and the reactants' complex and the deepest one where the potential binds them by over 34 kJ/mol, in one whole spin. That functional also gave the harmonic vibrations (by finite differences), the dipoles, the Mayer bond orders and the Hirshfeld charges, whose free atoms are spherical, spin-restricted Hartree–Fock ones.", "energies": "Single points on those structures in def2-TZVPD, with no counterpoise correction. ωB97M-V is the main method, and each molecule has the spin that is lowest in it. Open shells are unrestricted, and so is a singlet saddle, pair's complex or molecule with a partly filled d shell, where ωB97X-D3(BJ) finds that lower. Those states were tested for stability only in that functional, from which the others start. The d⁰ molecules of Cr, Ru and Os were tested too, unless a doubt says otherwise, but are taken as open shells only where all four functionals prefer that by 8 kJ/mol or more, since exact exchange favours it. Other singlet molecules are restricted and untested. r²SCAN has no exact exchange, and usually puts barriers too low. Spin–orbit coupling is left out, but for the levels of free O, OH and halogen atoms, which are from separate first-order PBE0 runs in our DFT code.", "thermal_terms": "Ideal gases at 1 bar, of rigid rotors with unscaled harmonic vibrations, each in one conformer. The entropy of modes under about 100 cm⁻¹ is damped by Grimme's formula. All the methods share these terms."}, "known_errors": ["Against measurements on small molecules, ωB97M-V missed three of our five marks. Its reaction enthalpies are off by 7 kJ/mol on average (8%) in 27 cases with no transition metal, which passed, and by 20 (24%) in 14 with one, which missed. Its 16 rates of abstraction are off threefold on average, which passed. Its 12 other rates are off twentyfold, and their changes between like cases by 106%, which missed. The worst are its only two of transition metals: Ti(NMe2)4 with NH3 is ten million times too slow, for no known reason, and Fe(CO)4 with H2, which changes spin, 20,000 times too fast. Its 20 activation energies are off by 7 kJ/mol (42%), which missed. In that order CCSD(T), which lacks that Ti case, is off by 6%, 16%, elevenfold, eightfold and 21%. Four more cases have no calculated rate. Nearly all the rates are of silanes and germanes, and none is of Mo, W, Ru, Rh or Ir, nor of an exchange between centres, a silylation, an addition to an oxo or a transfer of O.", "In 47 random cases with a rate, most of them small, a separate search from other random starts gave one over ten times higher in 1 (2%), by 300,000 times, and over ten times lower in 2.", "DFT refines only the potential's lowest saddle for a stage, unless that fails. "], "molecules": {"Co(acac)2": {"spin": "quartet", "reacting_bonds": ["Co–O 1.95 Å, order 0.48; summed over that group's 2 donor atoms, 0.97"], "charges_e": ["Co +0.43"], "dipole_D": 0.01, "symmetry_number": 4}, "SiH3N(CH3)2": {"spin": "singlet", "reacting_bonds": ["Si–N 1.72 Å, order 1.11"], "charges_e": ["Si +0.34"], "dipole_D": 1.06, "symmetry_number": 1}, "Co(N(CH3)2)(acac)": {"spin": "quartet", "reacting_bonds": ["Co–N 1.82 Å, order 0.98"], "charges_e": ["Co +0.43"], "dipole_D": 2.56, "symmetry_number": 2}, "SiH3OC(CH3)(CHC(CH3)(O))": {"spin": "singlet", "reacting_bonds": ["Si–O 1.70 Å, order 0.90; summed over that group's 2 donor atoms, 1.13"], "charges_e": ["Si +0.35"], "dipole_D": 3.84, "symmetry_number": 1}}, "reaction_enthalpy_at_298_K_kJ_mol": {"ωB97M-V": 161.7, "PW6B95-D3(BJ)": 154.9, "PBE0-D3(BJ)": 157.2, "r²SCAN-D4": 148.8, "range": "12.9 kJ/mol, 8% of their mean size", "signs": "agree"}, "of_which_zero_point_kJ_mol": -1.8, "reaction_entropy_at_298_K_J_mol_K": 24.3, "ωB97M-V_reaction_free_energy_at_1_bar_kJ_mol": {"100 °C": 152.9, "200 °C": 150.9, "300 °C": 149.0, "400 °C": 147.1}, "paths": [{"whole_spin": "quartet", "tries": 160, "path": "The lowest found, which DFT didn't confirm whole, so it has no rate. A lower one may exist.", "stages": [{"no_saddle_in_DFT": "The potential has one between the reactants' complex and an intermediate with both the old and the new bonds. DFT converged no saddle from it.", "electronic_energy_of_the_potentials_saddle_over_the_free_reactants_kJ_mol": {"ωB97M-V": 33.9, "PW6B95-D3(BJ)": 28.9, "PBE0-D3(BJ)": 38.7, "r²SCAN-D4": 37.6, "range": "9.8 kJ/mol, 28% of their mean size", "signs": "agree"}}, {"unchecked": "On the potential the free products can fall together into an intermediate with both the old and the new bonds with no barrier. DFT's check of that failed."}], "lowest_complexes_found": [{"what": "the reactants' complex", "enthalpy_over_the_free_reactants_at_298_K_kJ_mol": {"ωB97M-V": -46.1, "PW6B95-D3(BJ)": -36.1, "PBE0-D3(BJ)": -33.5, "r²SCAN-D4": -36.7, "range": "12.6 kJ/mol, 33% of their mean size", "signs": "agree"}, "entropy_at_298_K_J_mol_K": -179.3, "parting": ["Co–O 2.00 Å, order 0.48; summed over that group's 2 donor atoms, 0.87", "Si–N 1.77 Å, order 0.93"], "forming": ["Co–N 2.17 Å, order 0.33", "Si–O 2.91 Å, order 0.04"], "charge_on_the_first_reactants_atoms_e": -0.14, "spin_on_them": 2.94}, {"what": "an intermediate with both the old and the new bonds", "enthalpy_over_the_free_reactants_at_298_K_kJ_mol": {"ωB97M-V": 7.8, "PW6B95-D3(BJ)": 10.2, "PBE0-D3(BJ)": 9.5, "r²SCAN-D4": 7.7, "range": "2.5 kJ/mol, 28% of their mean size", "signs": "agree"}, "entropy_at_298_K_J_mol_K": -192.8, "parting": ["Co–O 1.97 Å, order 0.43", "Si–N 1.91 Å, order 0.66"], "forming": ["Co–N 2.03 Å, order 0.51", "Si–O 1.90 Å, order 0.57; summed over that group's 2 donor atoms, 0.64"], "charge_on_the_first_reactants_atoms_e": 0.11, "spin_on_them": 2.9}]}], "doubts": ["Some of these results are doubtful; see the notes after them."], "notes_on_the_results": {"doubts": ["On the potential the quartet saddle's descent towards the reactants stops in a strained form, about 50 kJ/mol over them. The way between the two wasn't sought, so the barrier may be higher."]}, "run_times": ["search over shapes, conformers and spins, with the learned potential OrbMol-v2 (29 atoms): 114 s on 16 vCPUs (Intel Xeon).", "ωB97X-D3(BJ) relaxations and vibrations, and single points in four functionals, in PySCF, 2 runs (24 to 29 atoms): 8,994 to 11,269 s each on 16 vCPUs (AMD EPYC, Intel Xeon).", "search over shapes, conformers and spins, with the learned potential OrbMol-v2, 3 runs (13 to 24 atoms): 20 to 158 s each on 4 vCPUs (AMD EPYC).", "ωB97X-D3(BJ) relaxations and vibrations, and single points in four functionals, in PySCF (13 atoms): 245 s on 4 vCPUs (AMD EPYC).", "ωB97X-D3(BJ) relaxations and vibrations, and single points in four functionals, in PySCF (18 atoms): 952 s on 8 vCPUs (AMD EPYC).", "search for a reaction's path, with the learned potential OrbMol-v2, 2 runs (42 atoms): 2,195 to 4,498 s each on 16 vCPUs (AMD EPYC).", "ωB97X-D3(BJ) saddle search and vibrations, and single points in four functionals, in PySCF (42 atoms): 35,024 s on 32 vCPUs (AMD EPYC).", "single points along a path in PySCF, with no result as it passed its time limit: 60,004 s on 32 vCPUs (AMD EPYC).", "single points along a path in PySCF, with no result as it passed its time limit: 60,004 s on 60 vCPUs (AMD EPYC).", "ωB97X-D3(BJ) relaxation of a complex, its vibrations, and single points in four functionals, in PySCF, 2 runs (42 atoms): 35,737 to 36,677 s each on 32 vCPUs (AMD EPYC)."]}